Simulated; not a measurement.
{"reaction": "ScCl3 + H → ScCl2 + HCl", "what": "Abstraction in the gas: H takes Cl from Sc.", "about": "One reaction of two uncharged molecules in the gas. The first is a precursor for atomic layer or chemical vapour deposition, a fragment of one or the product of its earlier exchanges, and the other a co-reactant, etchant, by-product or radical that it may meet. Such reactions run where doses overlap, and are only analogues of those on a surface. The reaction was listed by rule, so the same pair may react faster in another way, and its molecules may never have been made. Each is taken as a monomer, though some, such as BH3 and many of Al's, dimerise. Formulas show which atoms are joined, and no multiple bonds.", "method": {"program": "PySCF 2.15.1, in Gaussian basis sets with density fitting. Elements beyond Kr have scalar-relativistic core potentials, and lighter ones no relativity.", "search": "The learned potential OrbMol-v2 searched each molecule's shapes, conformers and spins. It sought the path from random guesses with the bonds half made, and by drawing the free molecules together, and followed each saddle down on both sides. Isomers of one complex are taken to interconvert freely.", "structures": "The lowest few forms of each molecule and the lowest path's saddles were relaxed in ωB97X-D3(BJ), in def2-TZVP with def2-SVP on C and H. So were that path's intermediates, and the reactants' complex and the deepest one where the potential binds them by over 34 kJ/mol, in one whole spin. That functional also gave the harmonic vibrations (by finite differences), the dipoles, the Mayer bond orders and the Hirshfeld charges, whose free atoms are spherical, spin-restricted Hartree–Fock ones.", "energies": "Single points on those structures in def2-TZVPD, with no counterpoise correction. ωB97M-V is the main method, and each molecule has the spin that is lowest in it. Open shells are unrestricted, and so is a singlet saddle, pair's complex or molecule with a partly filled d shell, where ωB97X-D3(BJ) finds that lower. Those states were tested for stability only in that functional, from which the others start. The d⁰ molecules of Cr, Ru and Os were tested too, unless a doubt says otherwise, but are taken as open shells only where all four functionals prefer that by 8 kJ/mol or more, since exact exchange favours it. Other singlet molecules are restricted and untested. r²SCAN has no exact exchange, and usually puts barriers too low. Spin–orbit coupling is left out, but for the levels of free O, OH and halogen atoms, which are from separate first-order PBE0 runs in our DFT code.", "CCSD(T)": "On restricted Hartree–Fock orbitals with a frozen core, in def2-TZVPP, plus MP2's change on going to def2-QZVPP. It isn't extrapolated to a complete basis. Transition metals' outer s and p shells, and the d shells of Ga to Br and In to I, are correlated in these valence bases with no counterpoise correction, which overbinds their saddles and complexes (by up to 26 kJ/mol, or 39%, in a few tests in MP2).", "thermal_terms": "Ideal gases at 1 bar, of rigid rotors with unscaled harmonic vibrations, each in one conformer. The entropy of modes under about 100 cm⁻¹ is damped by Grimme's formula. All the methods share these terms.", "rates": "Transition-state theory from the free reactants over each saddle, with Eckart's tunnelling. That is in series with their meeting, as hard spheres 5 Å across, and with the products' parting, by detailed balance with such a meeting (or for a single product, with its falling apart at kT/h). They're forward rates, in the limit of high pressure, with any complex in a steady state. An error of 10 kJ/mol changes one eightfold at 300 °C. The shared entropies' error can be tenfold too, and isn't in the spread."}, "known_errors": ["Against measurements on small molecules, ωB97M-V missed three of our five marks. Its reaction enthalpies are off by 7 kJ/mol on average (8%) in 27 cases with no transition metal, which passed, and by 20 (24%) in 14 with one, which missed. Its 16 rates of abstraction are off threefold on average, which passed. Its 12 other rates are off twentyfold, and their changes between like cases by 106%, which missed. The worst are its only two of transition metals: Ti(NMe2)4 with NH3 is ten million times too slow, for no known reason, and Fe(CO)4 with H2, which changes spin, 20,000 times too fast. Its 20 activation energies are off by 7 kJ/mol (42%), which missed. In that order CCSD(T), which lacks that Ti case, is off by 6%, 16%, elevenfold, eightfold and 21%. Four more cases have no calculated rate. Nearly all the rates are of silanes and germanes, and none is of Mo, W, Ru, Rh or Ir, nor of an exchange between centres, a silylation, an addition to an oxo or a transfer of O.", "In 47 random cases with a rate, most of them small, a separate search from other random starts gave one over ten times higher in 1 (2%), by 300,000 times, and over ten times lower in 2.", "DFT refines only the potential's lowest saddle for a stage, unless that fails. "], "molecules": {"ScCl3": {"spin": "singlet", "reacting_bonds": ["Sc–Cl 2.27 Å, order 1.09"], "charges_e": ["Sc +0.70"], "dipole_D": 0.01, "symmetry_number": 6}, "H": {"spin": "doublet", "dipole_D": 0.0, "symmetry_number": 1}, "ScCl2": {"spin": "doublet", "charges_e": ["Sc +0.66"], "dipole_D": 0.02, "symmetry_number": 2}, "HCl": {"spin": "singlet", "reacting_bonds": ["H–Cl 1.28 Å, order 0.99"], "dipole_D": 1.26, "symmetry_number": 1}}, "reaction_enthalpy_at_298_K_kJ_mol": {"ωB97M-V": 55.3, "PW6B95-D3(BJ)": 67.6, "PBE0-D3(BJ)": 75.3, "r²SCAN-D4": 83.9, "CCSD(T)": 85.3, "range": "30.0 kJ/mol, 41% of their mean size", "signs": "agree"}, "of_which_zero_point_kJ_mol": 13.4, "reaction_entropy_at_298_K_J_mol_K": 30.2, "ωB97M-V_reaction_free_energy_at_1_bar_kJ_mol": {"100 °C": 44.1, "200 °C": 41.4, "300 °C": 39.0, "400 °C": 36.8}, "paths": [{"whole_spin": "doublet", "tries": 326, "path": "The lowest found. A lower one may exist.", "stages": [{"saddle_between": "the reactants' complex and the products' complex, by descents in DFT", "imaginary_mode_cm-1": "250i", "enthalpy_over_the_free_reactants_at_298_K_kJ_mol": {"ωB97M-V": 5.8, "PW6B95-D3(BJ)": 9.5, "PBE0-D3(BJ)": 9.5, "r²SCAN-D4": 8.4, "CCSD(T)": 20.0, "range": "14.2 kJ/mol, 133% of their mean size", "signs": "agree"}, "of_which_zero_point_kJ_mol": 14.3, "entropy_at_298_K_J_mol_K": -76.4, "parting": ["Sc–Cl 2.59 Å, order 0.41"], "forming": ["H–Cl 1.32 Å, order 0.85"], "other_bonds_between_the_two": ["Sc–H 2.45 Å, order 0.14"], "charge_on_the_first_reactants_atoms_e": -0.15, "spin_on_them": 0.95, "structure_Å": "Sc 0.00 0.00 0.00; Cl 0.83 0.17 2.16; Cl -1.95 -0.61 -1.09; Cl 1.58 1.24 -1.65; H 0.71 2.07 -1.11"}], "lowest_complexes_found": [{"what": "the reactants' complex", "enthalpy_over_the_free_reactants_at_298_K_kJ_mol": {"ωB97M-V": -11.9, "PW6B95-D3(BJ)": -20.2, "PBE0-D3(BJ)": -21.1, "r²SCAN-D4": -33.5, "range": "21.6 kJ/mol, 100% of their mean size", "signs": "agree"}, "entropy_at_298_K_J_mol_K": -82.9, "parting": ["Sc–Cl 2.35 Å, order 0.85"], "forming": ["H–Cl 1.93 Å, order 0.26"], "other_bonds_between_the_two": ["Sc–H 2.01 Å, order 0.45"], "charge_on_the_first_reactants_atoms_e": -0.03, "spin_on_them": 0.57}]}], "rates": {"°C": [100, 200, 300, 400], "log10_rate_constant_cm3_per_molecule_and_s": {"ωB97M-V": [-15.5, -13.9, -12.8, -12.1], "PW6B95-D3(BJ)": [-17.3, -15.3, -14.0, -13.1], "PBE0-D3(BJ)": [-18.4, -16.1, -14.7, -13.7], "r²SCAN-D4": [-19.6, -17.1, -15.4, -14.3], "CCSD(T)": [-19.8, -17.2, -15.6, -14.4], "range": [4.3, 3.3, 2.8, 2.3]}, "ωB97M-V_log10_chance_per_collision": [-6.9, -5.3, -4.3, -3.6], "ωB97M-V_limited_at_300_°C_by": "the products' parting, so this is only a ceiling, and the need to line up can make the real rate far lower", "ωB97M-V_tunnelling_factor_at_the_highest_saddle": [1.0, 1.0, 1.0, 1.0]}, "doubts": ["Some of these results are doubtful; see the notes after them."], "notes_on_the_results": {"doubts": ["Its highest saddle lies below the free reactants in electronic energy, where transition-state theory overstates the rate. No barrier was sought on the way into the complex before it."]}, "run_times": ["search over shapes, conformers and spins, with the learned potential OrbMol-v2, 3 runs (2 to 4 atoms): 10 to 13 s each on 4 vCPUs (AMD EPYC).", "ωB97X-D3(BJ) relaxations and vibrations, and single points in four functionals, in PySCF (4 atoms): 77 s on 8 vCPUs (AMD EPYC).", "ωB97X-D3(BJ) relaxations and vibrations, and single points in four functionals, in PySCF, 2 runs (1 to 2 atoms): 3 to 8 s each on 4 vCPUs (AMD EPYC).", "ωB97X-D3(BJ) relaxations and vibrations, and single points in four functionals, in PySCF (3 atoms): 161 s on 16 vCPUs (AMD EPYC).", "search for a reaction's path, with the learned potential OrbMol-v2, 2 runs (5 atoms): 99 to 205 s each on 16 vCPUs (AMD EPYC).", "ωB97X-D3(BJ) saddle search and vibrations, and single points in four functionals, in PySCF (5 atoms): 743 s on 8 vCPUs (Intel Xeon).", "ωB97X-D3(BJ) relaxation of a complex, its vibrations, and single points in four functionals, in PySCF (5 atoms): 203 s on 8 vCPUs (Intel Xeon).", "CCSD(T) in a triple-zeta basis, and MP2 in that and a quadruple-zeta one, in PySCF, 2 runs (4 to 5 atoms): 182 to 1,432 s each on 8 vCPUs (AMD EPYC).", "CCSD(T) in a triple-zeta basis, and MP2 in that and a quadruple-zeta one, in PySCF, 3 runs (1 to 3 atoms): 2 to 361 s each on 4 vCPUs (AMD EPYC)."]}